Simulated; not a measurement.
{"property": "nucleation of a metal on a surface: a small cluster, flat against heaped", "metal": "Mg", "atoms": 3, "substrate": "bare θ-TaN(0001), ending in Ta", "series": ["Mg clusters on bare θ-TaN(0001), ending in Ta, by the number of atoms", "Clusters of 3 atoms on bare θ-TaN(0001), ending in Ta, by the metal", "Clusters of 3 Mg atoms, by the substrate"], "slab": "The slab was cut from the bulk crystal, with 7 atomic layers, and Ta outermost on both sides. The lowest 3 are held at the bulk's places. Its cell has 84 atoms. θ-TaN has the structure of WC, and isn't the usual hexagonal phase, ε. Barrier films are mostly cubic or amorphous.", "method": "Plane-wave PAW DFT, with a dipole correction, a 3×3 k-mesh and 0.15 eV of Gaussian smearing, from which the energies are extrapolated to none. PBEsol (cutoff 510 eV) chose the structures. r²SCAN+rVV10 (510 eV) and RPBE (510 eV) relaxed those again wherever they give a value, with no wider search. All are on r²SCAN+rVV10's lattice. In the DFT code each final energy had a search for lower electronic states with collinear spins, which doesn't try every magnetic order. There is no spin–orbit, zero-point or thermal term, and no vibrations were calculated. The free atom is in each method's lowest state, which needn't be the real atom's.", "search": "The learned potentials PET-MAD-S v1.6.0 and PET-OMat-S v1.0.0 (with D3) and a third one relaxed 370 random, grown and altered starts, and any that split or came within 4.3 Å of its periodic image was dropped. PBEsol at 450 eV on a 2×2 k-mesh shifted off Γ began to relax 14 of their low structures, and went on with 10, of which 3 had the full settings. A potential also chose some of the relaxations' steps, but every structure here ends on DFT's own forces (at most 0.06 eV/Å, or 0.08 in the other relaxed methods).", "definitions": "A cluster is heaped if an atom sits on top of others, or stands over 1.2 Å above one and clearly further from the slab, so an upright one counts. Any other is called flat, and can be tilted, puckered or even three-dimensional. Either may be a saddle. One under which a bond of the slab has parted counts apart, as reacted. Reactions, alloying and defects weren't searched for. But for their difference, the energies are of the lower of flat and heaped, and a positive binding is a gain.", "known_errors": "This method missed our own marks against measurements. In r²SCAN+rVV10, dimers' binding on metals had a median error of 47% (0.09 eV; always guessing the measured median gives 34%), too strong in 6 of 14, with the right sign in 10 of 11 changes over 0.1 eV. Lone atoms' binding, nearly all on metals, had a median error of 26% (0.53 eV; always guessing the measured median gives 15%), too strong in 21 of 26, with the right sign in 48 of 62 changes over 0.1 eV. Whether the flat cluster of six is the lower gave the observed wetting in 50 of 59 pairs, and wrongly said 'wets' in 9 and 'does not wet' in 0, while guessing that metals alone are wetted gets 50. No nitride, silica or passivated face was among these. A search of twice the effort from another seed, on 25 random pairs of this sort, ended over 0.1 eV lower for 8 of 129 structures and as much higher for 1 (by at most 1.2 eV, or 11% of that one's binding against free atoms). It found 6 forms that the first hadn't, and missed 3. With a denser mesh (and a metal one layer thicker) or a wider sheet, the binding per atom of 12 clusters of four against free atoms moved by at most 0.09 eV (2%). Heaped less flat moved by at most 0.11 eV (10% of its mean size), but for one case whose new search missed the lowest heap, by 2.0 eV.", "doubts": ["Some of these results are doubtful; see the notes after them."], "energies_eV": {"binding per atom, against lone adatoms": {"PBEsol": -0.07, "r²SCAN+rVV10": -0.14, "RPBE": -0.06}, "binding of the last atom, against a lone adatom": {"PBEsol": -0.08, "r²SCAN+rVV10": -0.17, "RPBE": -0.06}, "energy per atom over the bulk metal": {"PBEsol": -0.62, "r²SCAN+rVV10": -0.69, "RPBE": -0.54}, "binding per atom, against free atoms": {"PBEsol": 2.34, "r²SCAN+rVV10": 2.5, "RPBE": 1.87}}, "agreement_on_the_sign": {"binding per atom, against lone adatoms": "all 3 methods agree"}, "forms_not_found": {"heaped": "Of the heaped structures that PBEsol followed, 6 became flat."}, "structures_in_PBEsol": {"surface_cell_ang": [[10.15, 0.0], [-5.07, 8.79]], "flat": {"shape": "planar", "raised_atoms": 0, "distances_between_neighbours_ang": [3.16, 3.16, 3.17], "each_atom's_nearest_in_the_slab_ang": ["Ta 2.90, Ta 2.97, Ta 2.98", "Ta 2.90, Ta 2.98, Ta 2.98", "Ta 2.90, Ta 2.98, Ta 2.98"], "heights_over_the_clean_slab's_highest_atom_but_H_ang": [2.4, 2.4, 2.4], "largest_move_of_a_slab_atom_but_H_ang": 0.04, "bader_charge_e": 2.5, "atoms'_Hirshfeld_moments_muB": [0.0, 0.0, 0.0], "moment_of_the_cell_muB": 0.0, "work_function_eV": 3.65, "binding_within_the_cluster_lifted_off_and_frozen_eV": 0.7, "binding_of_that_frozen_cluster_to_the_slab_eV": 6.31, "distance_to_its_periodic_image_ang": 7.6, "atoms_from_its_middle_ang": ["Mg -0.91 -1.58 0.00", "Mg 1.83 0.00 0.00", "Mg -0.91 1.58 0.00"], "nearest_slab_atoms_ang": ["Ta -1.70 -2.95 -2.43", "Ta 3.40 0.00 -2.43", "Ta -1.70 2.95 -2.43", "Ta 0.84 -1.46 -2.40", "Ta 0.84 1.47 -2.40", "Ta -1.69 0.00 -2.40"]}}, "lone_adatom": {"binding_against_the_free_atom_eV": {"PBEsol": 2.41, "r²SCAN+rVV10": 2.64, "RPBE": 1.93}, "in_PBEsol": {"each_atom's_nearest_in_the_slab_ang": ["Ta 2.86, Ta 2.88, Ta 2.88"], "heights_over_the_clean_slab's_highest_atom_but_H_ang": [2.29], "largest_move_of_a_slab_atom_but_H_ang": 0.03, "bader_charge_e": 1.02, "atoms'_Hirshfeld_moments_muB": [0.0], "moment_of_the_cell_muB": 0.0, "work_function_eV": 4.03}}, "free_atom's_unpaired_electrons": {"PBEsol": 0.0, "r²SCAN+rVV10": 0.0, "RPBE": 0.0}, "bulk_metal_cohesive_energy_eV": {"PBEsol": 1.72, "r²SCAN+rVV10": 1.82, "RPBE": 1.33}, "clean_slab_in_PBEsol": {"work_function_eV": 5.13}, "other_runs": "Those of the lone adatom, the clean slab and the other references are in this pair's record of two atoms, and each smaller cluster's in its own.", "notes_on_the_results": {"doubts": ["The program questioned the state or energy of the clean slab in r²SCAN+rVV10 (lower_energy_magnetic_state, unconfirmed_state).", "The clean slab is magnetic in r²SCAN+rVV10, which may be an artefact, and the energies there include whatever of that magnetism the metal quenches."]}, "run_times": ["relaxations with a learned potential, and not DFT, 3 runs (87 atoms): 1 to 13 s each on one shared H100.", "search for a cluster's structures on the learned potential PET-MAD-S v1.6.0 (87 atoms): 438 s on 8 vCPUs (AMD EPYC).", "search for a cluster's structures on the learned potential PET-OMat-S v1.0.0 (87 atoms): 418 s on 8 vCPUs (AMD EPYC).", "PBEsol points of a first look at a cluster, in the DFT code, 4 runs (87 atoms): 92 to 158 s each on 8 vCPUs (AMD EPYC, AMD EPYC 9755).", "PBEsol points of a first look at a cluster (first steps chosen on PET-MAD-S v1.6.0, corrected to them), in the DFT code, 3 runs (87 atoms): 107 to 143 s each on 8 vCPUs (AMD EPYC, AMD EPYC 9755, Intel Xeon).", "PBEsol points of a first look at a cluster (first steps chosen on PET-OMat-S v1.0.0, corrected to them), in the DFT code, 7 runs (87 atoms): 76 to 315 s each on 8 vCPUs (AMD EPYC, AMD EPYC 9755, Intel Xeon).", "PBEsol points that relax a cluster (first steps chosen on PET-OMat-S v1.0.0, corrected to them), in the DFT code, 6 runs (87 atoms): 80 to 902 s each on 8 vCPUs (AMD EPYC, Intel Xeon).", "PBEsol points that relax a cluster, with the search for lower states, in the DFT code, 4 runs (87 atoms): 543 to 1,369 s each on 16 vCPUs (AMD EPYC, Intel Xeon).", "r²SCAN+rVV10 points that relax a cluster, with the search for lower states, in the DFT code (87 atoms): 2,990 s on 16 vCPUs (AMD EPYC).", "RPBE points that relax a cluster, with the search for lower states, in the DFT code (87 atoms): 1,285 s on 16 vCPUs (Intel Xeon).", "PBEsol single points of a cluster lifted off its slab, with the search for lower states, in the DFT code (3 atoms): 15 s on 8 vCPUs (AMD EPYC)."]}